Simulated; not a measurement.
{"material": "P4₂/mnm TiO₂(100) on C2/m Ga₂O₃(100)", "family": "junctions of semiconductors and insulators", "design": {"substrate": "Ga2O3", "film": "TiO2", "fit": 1}, "method": "One abrupt interface between two stoichiometric slabs in vacuum, at 0 K, with the film strained to the substrate. Indices are on the axes of each space group's standard setting. Each crystal was relaxed beforehand in r²SCAN+rVV10 in VASP. The learned potential PET-MAD ranked its faces and endings, and with D3 chose the arrangement, and but for magnetic metals and some other magnets set the film's thinning and inner displacements and each slab's far face, which DFT holds as they are. r²SCAN+rVV10 in our DFT code (PAW, 480 eV, dipole correction) relaxed up to 6 Å on each side of the interface, and the same atoms of each slab alone, for up to three pairs of endings. The values are those of the pair with the highest work of separation less the cost of its two cuts, which is the potential's less what the bare slabs gain in DFT. Band edges are those of the unstrained bulk crystals in HSE06, plus any spin–orbit shift from r²SCAN in VASP, lined up by the atoms' potentials in each slab's middle, and followed to the interface along any field there.", "check_against_measurements": {"summary": "The valence offsets were compared with published measurements on 103 pairs, whatever face was measured, and the conduction offsets on 40, many of them derived from measured gaps. They were 0.91 and 0.93 eV off (root mean square). Half of the valence offsets were within 0.38 eV, but 19 missed by over 1 eV, and the worst by 3.9 eV. Sorted afterwards, those with a face that is said to be made neutral by a partly filled plane, or with a warning of a field, did no better than predicting no change, and those with a gap of over 6 eV were about 1.2 eV off. The work and the dipole are unchecked. About a fifth of the library was added after this comparison: most of its magnets, ordered alloys and semimetals, every crystal of over 24 atoms, and those with Pr, Nd or a noble gas.", "properties": {"valence offset": {"bar": "missed, with a mean error in a change of 0.92 eV, against a bar of 0.35 and 1.76 for predicting no change", "least_change_taken_as_resolved": "0.95 eV"}, "conduction offset": {"bar": "missed, with a mean error in a change of 0.70 eV, against a bar of 0.35 and 1.42 for predicting no change", "least_change_taken_as_resolved": "0.95 eV"}}}, "known_limit": "Our DFT code often warns that a k-mesh, which is shifted off Γ, lacks the crystal's symmetry. For 107 bulk crystals with that warning, the HSE06 gaps were within 0.1 eV of VASP's. Its effect on the slabs is untested.", "warnings": ["Nothing tests how far the two crystals would react in time, or whether this interface could be grown. Other faces, endings or oxygen contents can give very different values."], "substrate": {"formula": "Ga2O3", "space_group": "C2/m", "lattice_lengths_A": [12.235, 3.04, 5.807], "face": "(100)", "cells_in_the_ending": 1, "outer_planes_before_relaxing": "GaO₂, Ga at 1.0 Å, O₂ at 2.1 Å", "on_the_relaxed_bare_face": "each element's outermost atom lies at a depth of 0.0 Å for O and 0.3 Å for Ga", "hse06_gap_eV": 4.17, "r2scan_rvv10_gap_without_spin_orbit_coupling_eV": 2.97, "spin_orbit_coupling_included": true, "bare_ionisation_energy_eV": 8.14, "bare_electron_affinity_eV": 3.97}, "film": {"formula": "TiO2", "space_group": "P4_2/mnm", "lattice_lengths_A": [4.587, 4.587, 2.957], "face": "(100)", "cells_in_the_ending": 1, "outer_planes_before_relaxing": "O, Ti at 0.9 Å, O at 1.8 Å, O at 2.3 Å", "on_the_relaxed_bare_face": "each element's outermost atom lies at a depth of 0.0 Å for O and 1.0 Å for Ti", "note": "The lattice lengths are the unstrained crystal's, and the bare levels the strained film's.", "hse06_gap_eV": 3.37, "r2scan_rvv10_gap_without_spin_orbit_coupling_eV": 2.21, "spin_orbit_coupling_included": false, "bare_ionisation_energy_eV": 8.43, "bare_electron_affinity_eV": 5.05}, "fit": "4 cells of TiO₂(100) on 3 of Ga₂O₃(100), with [001] along [001], in 53.0 Å² and 216 atoms; the film is strained by −0.6% and −1.8% in the plane and +1.4% along its normal", "values": {"valence_offset_eV": 0.26, "conduction_offset_eV": -0.53, "work_of_separation_J_per_m2": 0.71, "shortest_distance_across_A": 1.92, "interface_dipole_eV": 0.55, "alignment": "straddling (type I), with the lower conduction edge in TiO₂ and the higher valence edge in TiO₂"}, "standard_errors": {}, "definitions": {"valence_offset_eV": "The film's valence edge less the substrate's.", "conduction_offset_eV": "The film's conduction edge less the substrate's.", "work_of_separation_J_per_m2": "The energy to part the interface into two relaxed slabs, with the film still strained.", "shortest_distance_across_A": "The shortest distance between an atom of the substrate and one of the film.", "interface_dipole_eV": "How far joining raises the film's levels against the substrate's, from where a common vacuum level puts them."}, "search": ["the learned potential PET-MAD, with D3's dispersion, relaxed 32 placings, and has a work of separation of 0.69 J/m² for this one", "Ga₂O₃ ends, before relaxing and in one cell of its face, in GaO₂, Ga at 1.0 Å, O₂ at 2.1 Å", "TiO₂ ends, before relaxing and in one cell of its face, in O, Ti at 0.9 Å, O at 1.8 Å, O at 2.3 Å"], "other_endings": [], "bonding": "shortest distance across 1.92 Å (O–Ga, the film's atom first); contacts within 1.17 times their covalent radii and 0.7 Å of both atoms' shortest: O–Ga 3.8 per nm² at 1.92–1.94 Å, Ti–O 3.8 per nm² at 2.21–2.28 Å", "structure": {"cell_A": [[0.0, 5.807, 0.0], [-9.119, 0.0, 0.0], [0.0, 0.0, 56.0]], "symbols": "O O Ga Ga O O Ga Ga O O O O Ga Ga O O Ga Ga O O O O Ga Ga O O Ga Ga O O O O Ga Ga O O Ga Ga O O O O Ga Ga O O Ga Ga O O O O Ga Ga O O Ga Ga O O O O Ga Ga O O Ga Ga O O O O Ga Ga O O Ga Ga O O O O Ga Ga O O Ga Ga O O O O Ga Ga O O Ga Ga O O O O Ga Ga O O Ga Ga O O O O Ga Ga O O Ga Ga O O O Ti O O Ti O O Ti O O Ti O O Ti O O Ti O O Ti O O Ti O O Ti O O Ti O O Ti O O Ti O O Ti O O Ti O O Ti O O Ti O O Ti O O Ti O O Ti O O Ti O O Ti O O Ti O O Ti O O Ti O O Ti O O Ti O O Ti O O Ti O O Ti O O Ti O O Ti O O Ti O", "substrate_atoms": 120, "positions_from_the_learned_potential_A": [[-4.56, 1.22, 7.22], [-4.56, 4.52, 7.24], [-6.08, 5.78, 7.5], [-4.56, 2.87, 8.1], [-6.08, 2.85, 9.16], [-6.08, 5.8, 9.39], [-4.56, 5.77, 10.4], [-3.04, 2.96, 11.11], [-4.56, 4.15, 11.24], [-4.56, 1.57, 11.31], [-6.08, 2.75, 13.13], [-3.04, 0.14, 13.22], [-4.56, 1.35, 13.3], [-6.08, 4.34, 14.11], [-4.56, 4.3, 15.15], [-4.56, 1.48, 15.23], [-6.08, 1.44, 16.27], [-4.56, 4.43, 17.08], [-6.08, 5.64, 17.16], [-6.08, 3.03, 17.24], [-4.56, 4.21, 19.07], [-4.56, 1.6, 19.16], [-6.08, 2.81, 19.24], [-4.56, 5.8, 20.05], [-6.08, 5.76, 21.09], [-6.08, 2.94, 21.17], [-4.56, 2.9, 22.21], [-3.04, 0.08, 23.02], [-4.56, 1.29, 23.1], [-4.56, 4.49, 23.19], [-6.04, 5.68, 25.02], [-3.08, 3.08, 25.05], [-4.56, 4.3, 25.22], [-6.04, 1.47, 25.98], [-4.53, 1.44, 27.08], [-4.53, 4.38, 27.22], [-6.08, 4.38, 28.25], [-4.65, 1.48, 29.02], [-6.13, 2.75, 29.12], [-6.13, 0.19, 29.15], [-1.52, 1.22, 7.22], [-1.52, 4.52, 7.24], [-3.04, 5.78, 7.5], [-1.52, 2.87, 8.1], [-3.04, 2.85, 9.16], [-3.04, 5.8, 9.39], [-1.52, 5.77, 10.4], [-0.0, 2.96, 11.11], [-1.52, 4.15, 11.24], [-1.52, 1.57, 11.31], [-3.04, 2.75, 13.13], [-0.0, 0.14, 13.22], [-1.52, 1.35, 13.3], [-3.04, 4.34, 14.11], [-1.52, 4.3, 15.15], [-1.52, 1.48, 15.23], [-3.04, 1.44, 16.27], [-1.52, 4.43, 17.08], [-3.04, 5.64, 17.16], [-3.04, 3.03, 17.24], [-1.52, 4.21, 19.07], [-1.52, 1.6, 19.16], [-3.04, 2.81, 19.24], [-1.52, 5.8, 20.05], [-3.04, 5.76, 21.09], [-3.04, 2.94, 21.17], [-1.52, 2.9, 22.21], [-0.0, 0.08, 23.02], [-1.52, 1.29, 23.1], [-1.52, 4.49, 23.19], [-3.08, 5.67, 25.0], [-9.11, 3.08, 25.07], [-1.54, 4.26, 25.17], [-3.1, 1.47, 25.91], [-1.57, 1.44, 26.86], [-1.58, 4.39, 27.07], [-2.99, 4.37, 28.25], [-1.48, 1.46, 28.72], [-2.88, 2.76, 29.22], [-2.85, 0.14, 29.26], [-7.6, 1.22, 7.22], [-7.6, 4.52, 7.24], [-0.0, 5.78, 7.5], [-7.6, 2.87, 8.1], [-0.0, 2.85, 9.16], [-0.0, 5.8, 9.39], [-7.6, 5.77, 10.4], [-6.08, 2.96, 11.11], [-7.6, 4.15, 11.24], [-7.6, 1.57, 11.31], [-9.12, 2.75, 13.13], [-6.08, 0.14, 13.22], [-7.6, 1.35, 13.3], [-9.12, 4.34, 14.11], [-7.6, 4.3, 15.15], [-7.6, 1.48, 15.23], [0.0, 1.44, 16.27], [-7.6, 4.43, 17.08], [-9.12, 5.64, 17.16], [0.0, 3.03, 17.24], [-7.6, 4.21, 19.07], [-7.6, 1.6, 19.16], [-9.12, 2.81, 19.24], [-7.6, 5.8, 20.05], [0.0, 5.76, 21.09], [0.0, 2.94, 21.17], [-7.6, 2.9, 22.21], [-6.08, 0.08, 23.02], [-7.6, 1.29, 23.1], [-7.6, 4.49, 23.19], [-9.11, 5.66, 25.0], [-6.04, 3.07, 25.1], [-7.58, 4.27, 25.2], [-9.12, 1.46, 25.91], [-7.59, 1.44, 26.91], [-7.54, 4.39, 27.11], [-0.0, 4.37, 28.07], [-7.67, 1.47, 28.81], [-0.07, 2.73, 28.83], [-0.06, 0.21, 28.85], [-5.86, 2.92, 48.78], [-5.34, 4.36, 47.79], [-4.14, 2.92, 47.02], [-6.53, 4.37, 46.39], [-7.58, 2.92, 45.53], [-3.86, 4.37, 44.63], [-6.13, 2.92, 44.09], [-5.27, 4.37, 43.18], [-4.37, 2.92, 42.27], [-6.65, 4.37, 41.77], [-7.55, 2.91, 40.86], [-3.88, 4.36, 39.95], [-6.17, 2.91, 39.44], [-5.27, 4.37, 38.53], [-4.37, 2.92, 37.62], [-6.65, 4.37, 37.12], [-7.55, 2.91, 36.2], [-3.85, 4.37, 35.35], [-6.11, 2.92, 34.83], [-5.23, 4.36, 33.96], [-4.2, 2.92, 33.11], [-6.41, 4.37, 32.49], [-7.5, 2.95, 31.69], [-4.14, 4.36, 30.84], [-1.3, 2.92, 48.78], [-0.78, 4.36, 47.79], [-8.7, 2.92, 47.02], [-1.97, 4.37, 46.39], [-3.02, 2.92, 45.53], [-8.41, 4.37, 44.63], [-1.57, 2.92, 44.09], [-0.71, 4.37, 43.18], [-8.93, 2.92, 42.27], [-2.09, 4.37, 41.77], [-2.99, 2.91, 40.86], [-8.44, 4.36, 39.95], [-1.61, 2.91, 39.44], [-0.71, 4.37, 38.53], [-8.93, 2.92, 37.62], [-2.09, 4.37, 37.12], [-2.99, 2.91, 36.2], [-8.47, 4.37, 35.27], [-1.64, 2.9, 34.64], [-0.78, 4.36, 33.82], [-8.85, 2.93, 32.95], [-1.98, 4.37, 32.19], [-3.22, 2.94, 31.51], [-8.03, 4.36, 30.67], [-5.86, 0.01, 48.78], [-5.34, 1.46, 47.79], [-4.14, 0.02, 47.02], [-6.53, 1.46, 46.39], [-7.58, 0.01, 45.53], [-3.86, 1.47, 44.63], [-6.13, 0.01, 44.09], [-5.27, 1.46, 43.18], [-4.37, 0.02, 42.27], [-6.65, 1.47, 41.77], [-7.55, 0.01, 40.86], [-3.88, 1.46, 39.95], [-6.17, 0.01, 39.44], [-5.27, 1.46, 38.53], [-4.37, 0.02, 37.62], [-6.65, 1.47, 37.12], [-7.55, 0.01, 36.2], [-3.86, 1.47, 35.36], [-6.11, 0.0, 34.83], [-5.23, 1.45, 33.91], [-4.21, 0.01, 33.1], [-6.44, 1.47, 32.52], [-7.5, 5.79, 31.68], [-4.24, 1.46, 30.91], [-1.3, 0.01, 48.78], [-0.78, 1.46, 47.79], [-8.7, 0.02, 47.02], [-1.97, 1.46, 46.39], [-3.02, 0.01, 45.53], [-8.41, 1.47, 44.63], [-1.57, 0.01, 44.09], [-0.71, 1.46, 43.18], [-8.93, 0.02, 42.27], [-2.09, 1.47, 41.77], [-2.99, 0.01, 40.86], [-8.44, 1.46, 39.95], [-1.61, 0.01, 39.44], [-0.71, 1.46, 38.53], [-8.93, 0.02, 37.62], [-2.09, 1.47, 37.12], [-2.99, 0.01, 36.2], [-8.43, 1.47, 35.27], [-1.64, 0.03, 34.64], [-0.81, 1.46, 33.69], [-8.85, 0.0, 32.94], [-1.93, 1.46, 32.14], [-3.21, 5.77, 31.48], [-8.03, 1.47, 30.72]], "relaxed_positions_A": [[-4.56, 1.22, 7.22], [-4.56, 4.52, 7.24], [-6.08, 5.78, 7.5], [-4.56, 2.87, 8.1], [-6.08, 2.85, 9.16], [-6.08, 5.8, 9.39], [-4.56, 5.77, 10.4], [-3.04, 2.96, 11.11], [-4.56, 4.15, 11.24], [-4.56, 1.57, 11.31], [-6.08, 2.75, 13.13], [-3.04, 0.14, 13.22], [-4.56, 1.35, 13.3], [-6.08, 4.34, 14.11], [-4.56, 4.3, 15.15], [-4.56, 1.48, 15.23], [-6.08, 1.44, 16.27], [-4.56, 4.43, 17.08], [-6.08, 5.64, 17.16], [-6.08, 3.03, 17.24], [-4.56, 4.21, 19.07], [-4.56, 1.6, 19.16], [-6.08, 2.81, 19.24], [-4.56, 5.8, 20.05], [-6.08, 5.76, 21.09], [-6.08, 2.94, 21.17], [-4.56, 2.9, 22.21], [-3.04, 0.08, 23.02], [-4.56, 1.29, 23.1], [-4.56, 4.49, 23.19], [-6.04, 5.67, 25.02], [-3.08, 3.07, 25.06], [-4.56, 4.29, 25.22], [-6.03, 1.46, 25.98], [-4.54, 1.44, 27.09], [-4.53, 4.38, 27.22], [-6.08, 4.38, 28.25], [-4.67, 1.48, 29.03], [-6.14, 2.75, 29.14], [-6.14, 0.18, 29.16], [-1.52, 1.22, 7.22], [-1.52, 4.52, 7.24], [-3.04, 5.78, 7.5], [-1.52, 2.87, 8.1], [-3.04, 2.85, 9.16], [-3.04, 5.8, 9.39], [-1.52, 5.77, 10.4], [-0.0, 2.96, 11.11], [-1.52, 4.15, 11.24], [-1.52, 1.57, 11.31], [-3.04, 2.75, 13.13], [0.0, 0.14, 13.22], [-1.52, 1.35, 13.3], [-3.04, 4.34, 14.11], [-1.52, 4.3, 15.15], [-1.52, 1.48, 15.23], [-3.04, 1.44, 16.27], [-1.52, 4.43, 17.08], [-3.04, 5.64, 17.16], [-3.04, 3.03, 17.24], [-1.52, 4.21, 19.07], [-1.52, 1.6, 19.16], [-3.04, 2.81, 19.24], [-1.52, 5.8, 20.05], [-3.04, 5.76, 21.09], [-3.04, 2.94, 21.17], [-1.52, 2.9, 22.21], [0.0, 0.08, 23.02], [-1.52, 1.29, 23.1], [-1.52, 4.49, 23.19], [-3.08, 5.67, 25.0], [-9.11, 3.08, 25.08], [-1.53, 4.26, 25.17], [-3.1, 1.47, 25.91], [-1.57, 1.43, 26.86], [-1.58, 4.38, 27.07], [-2.99, 4.36, 28.24], [-1.48, 1.45, 28.73], [-2.88, 2.75, 29.22], [-2.84, 0.13, 29.27], [-7.6, 1.22, 7.22], [-7.6, 4.52, 7.24], [-0.0, 5.78, 7.5], [-7.6, 2.87, 8.1], [-0.0, 2.85, 9.16], [-0.0, 5.8, 9.39], [-7.6, 5.77, 10.4], [-6.08, 2.96, 11.11], [-7.6, 4.15, 11.24], [-7.6, 1.57, 11.31], [-9.12, 2.75, 13.13], [-6.08, 0.14, 13.22], [-7.6, 1.35, 13.3], [-9.12, 4.34, 14.11], [-7.6, 4.3, 15.15], [-7.6, 1.48, 15.23], [0.0, 1.44, 16.27], [-7.6, 4.43, 17.08], [-9.12, 5.64, 17.16], [0.0, 3.03, 17.24], [-7.6, 4.21, 19.07], [-7.6, 1.6, 19.16], [-9.12, 2.81, 19.24], [-7.6, 5.8, 20.05], [0.0, 5.76, 21.09], [0.0, 2.94, 21.17], [-7.6, 2.9, 22.21], [-6.08, 0.08, 23.02], [-7.6, 1.29, 23.1], [-7.6, 4.49, 23.19], [-9.11, 5.66, 25.0], [-6.04, 3.07, 25.11], [-7.58, 4.27, 25.19], [-9.12, 1.46, 25.91], [-7.58, 1.44, 26.91], [-7.54, 4.39, 27.11], [-0.0, 4.37, 28.06], [-7.68, 1.46, 28.8], [-0.07, 2.72, 28.81], [-0.06, 0.2, 28.83], [-5.85, 2.91, 48.75], [-5.34, 4.36, 47.76], [-4.14, 2.91, 46.99], [-6.53, 4.36, 46.36], [-7.57, 2.91, 45.5], [-3.85, 4.37, 44.6], [-6.13, 2.91, 44.06], [-5.26, 4.36, 43.15], [-4.37, 2.92, 42.24], [-6.65, 4.37, 41.74], [-7.54, 2.91, 40.83], [-3.88, 4.36, 39.92], [-6.16, 2.91, 39.41], [-5.26, 4.36, 38.5], [-4.37, 2.92, 37.59], [-6.65, 4.37, 37.09], [-7.54, 2.91, 36.17], [-3.86, 4.36, 35.33], [-6.12, 2.92, 34.79], [-5.22, 4.36, 33.92], [-4.2, 2.91, 33.09], [-6.42, 4.37, 32.46], [-7.5, 2.95, 31.66], [-4.16, 4.35, 30.82], [-1.29, 2.91, 48.75], [-0.78, 4.36, 47.76], [-8.7, 2.91, 46.99], [-1.97, 4.36, 46.36], [-3.01, 2.91, 45.5], [-8.41, 4.37, 44.6], [-1.57, 2.91, 44.06], [-0.71, 4.36, 43.15], [-8.93, 2.92, 42.24], [-2.09, 4.37, 41.74], [-2.99, 2.91, 40.83], [-8.44, 4.36, 39.92], [-1.6, 2.91, 39.41], [-0.71, 4.36, 38.5], [-8.93, 2.92, 37.59], [-2.09, 4.37, 37.09], [-2.99, 2.91, 36.17], [-8.48, 4.37, 35.24], [-1.64, 2.9, 34.62], [-0.76, 4.37, 33.8], [-8.86, 2.93, 32.92], [-1.99, 4.36, 32.17], [-3.21, 2.94, 31.48], [-8.04, 4.36, 30.64], [-5.85, 0.01, 48.75], [-5.34, 1.46, 47.76], [-4.14, 0.01, 46.99], [-6.53, 1.46, 46.36], [-7.57, 0.01, 45.5], [-3.85, 1.46, 44.6], [-6.13, 0.01, 44.06], [-5.26, 1.46, 43.15], [-4.37, 0.01, 42.24], [-6.65, 1.46, 41.74], [-7.54, 0.01, 40.83], [-3.88, 1.45, 39.92], [-6.16, 0.0, 39.41], [-5.26, 1.46, 38.5], [-4.37, 0.01, 37.59], [-6.65, 1.46, 37.09], [-7.54, 0.01, 36.17], [-3.86, 1.46, 35.33], [-6.12, 0.0, 34.79], [-5.23, 1.45, 33.88], [-4.21, 0.01, 33.08], [-6.45, 1.46, 32.48], [-7.5, 5.78, 31.64], [-4.25, 1.46, 30.9], [-1.29, 0.01, 48.75], [-0.78, 1.46, 47.76], [-8.7, 0.01, 46.99], [-1.97, 1.46, 46.36], [-3.01, 0.01, 45.5], [-8.41, 1.46, 44.6], [-1.57, 0.01, 44.06], [-0.71, 1.46, 43.15], [-8.93, 0.01, 42.24], [-2.09, 1.46, 41.74], [-2.99, 0.01, 40.83], [-8.44, 1.45, 39.92], [-1.6, 0.0, 39.41], [-0.71, 1.46, 38.5], [-8.93, 0.01, 37.59], [-2.09, 1.46, 37.09], [-2.99, 0.01, 36.17], [-8.44, 1.46, 35.25], [-1.64, 0.02, 34.62], [-0.81, 1.46, 33.67], [-8.85, -0.0, 32.92], [-1.94, 1.46, 32.14], [-3.2, 5.77, 31.44], [-8.06, 1.47, 30.7]], "largest_force_eV_per_A": 0.019}, "run_times": ["structure search with the learned potential PET-MAD and D3 (216 atoms): 349 s on 16 vCPUs (AMD EPYC).", "r²SCAN+rVV10 potentials and edges of a bulk crystal in our DFT code, 2 runs (6 to 10 atoms): 4 to 6 s each on 16 vCPUs (AMD EPYC).", "HSE06 band edges of a bulk crystal in our DFT code, 2 runs (6 to 10 atoms): 6 to 10 s each on 16 vCPUs (AMD EPYC).", "r²SCAN+rVV10 relaxation of a slab in our DFT code, 3 runs (96 to 216 atoms): 52 to 616 s each on 16 vCPUs (AMD EPYC).", "r²SCAN+rVV10 single point of a slab in our DFT code, 3 runs (96 to 216 atoms): 32 to 199 s each on 16 vCPUs (AMD EPYC)."]}